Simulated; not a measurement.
{"property": "local vibrational modes of a defect", "host": "polar orthorhombic HfO₂", "formula": "HfO2", "defect": "Si on a site of Hf paired with Zr on a site of Hf", "symbol": "Si_Hf–Zr_Hf", "charge": "-2", "space_group_of_the_host": "Pca2_1", "series": ["Local modes of Si on a site of Hf paired with another defect, in polar orthorhombic HfO₂", "Local modes of Si_Hf–Zr_Hf in polar orthorhombic HfO₂, by charge", "Local modes of Si_Hf–Zr_Hf(-2) across hosts"], "method": "Every value is calculated by DFT, and not measured, in the plane-wave PAW program VASP 6.6.1, and is in the meta-GGA r²SCAN unless it's under another method's name. The cell has 96 sites, on the lattice of r²SCAN in our DFT code, with one mean-value k-point, a cutoff of 500 eV and the PAW files Hf_sv_GW, O_GW_new, Si and Zr_sv_GW. Its charge has a uniform background, and its forces no correction for that. Each run began with a rough one in PBEsol, from neutral atoms, whose mismatch in charge can set off a BRMIX warning there. The form and spin that it starts from were the lowest at this charge in HSE06, in a search of many sites, shapes and spins in our DFT code, on an earlier build, in which this charge is stable for some Fermi levels. That leaves out states whose carrier spreads into the host's bands. Such a search misses a lower form in about 4% of cases. r²SCAN relaxed that start, and moved the light atom (Si#1) by ±0.02 Å along three axes. The other force constants began as the perfect supercell's in r²SCAN, with guessed springs for new bonds. Those that a local mode needs were then calculated, by further moves along it, until at least 95% of it lay along calculated moves. That analysis is by our own code. To compare methods, the screened hybrid HSE06 and the GGAs PBEsol and RPBE were each set to relax the defect in that cell, and to move one light atom there along its stiffest axis. All keep that one lattice. Each method's own would change its values. There is no dispersion term, spin–orbit coupling, temperature or zero-point expansion of the lattice.", "lab_check": "For modes of heavier atoms, r²SCAN passed a check against 45 measured lines in semiconductors, with none in an oxide. It found no mode for one. Its harmonic values of the rest were 2.0% off on average and 9% at worst, and its changes between defects in one host were 8% off, with the right sign in 269 of the 270 that were over 3%. HSE06 was about 2% off, and PBEsol and RPBE 3 to 4% too low. Over both H and heavier atoms, 45 isotope shifts were 4.6% off. Most of the measured lines were read in abstracts, reviews and tables, and no mode in a gap of the host's bands was among them.", "known_error": "In 95 defects in oxides, nitrides and other crystals with wide gaps, a cell of about twice this size changed local modes by 0.5% on average and 2.6% at most, but for one that relaxed otherwise. A 2×2×2 k-mesh changed those of about 120 defects by 0.2% on average and 3% at most. Harder PAW files at 950 eV changed 115 defects' modes by 0.5% on average and 7% at most. Moving every atom changed three defects' by at most 0.2%. A mode near a band's edge can count as local in one cell and not in another, and one can be missed if it's weakly localised, above all in a gap, or if it lies mostly on a displaced neighbour. Under 1,000 cm⁻¹ HSE06's values, which come from its forces, are now and then rough. ", "definitions": "A local mode here lies outside the perfect crystal's phonon bands (over 1% above their top, or in a gap and 2.5% clear of them), and has at least 30% of its kinetic energy on the light atoms and their neighbours. The defect's other atoms may have modes of their own, which are given apart, and only where they were calculated and lie over 2% above the bands. The point group is that of the atoms within about 3 Å of the defect, to 0.05 Å. Modes that it makes degenerate are given as one, at their mean, since the cell's shape and its k-points can split them, and can lower the point group too. Wavenumbers are harmonic unless they're called anharmonic, and are for each element's commonest isotope. Whether a mode shows in infrared absorption or Raman scattering isn't calculated. A light atom's force constants and own wavenumbers are with every other atom held, along its three principal axes, and aren't lines of a spectrum. Its quartiles are those of the wavenumbers among which its kinetic energy along that axis is shared once all atoms move. Inside the host's bands these are rough, since they rest mostly on the perfect crystal's force constants, and are no sharp lines. A small v is a vacancy.", "structure_in_r²SCAN": {"shape": "One Si lies 0.51 Å from a 7-fold site of Hf, with 3 O at 1.75 to 1.83 Å. One Zr lies on a 7-fold site of Hf, with 7 O at 2.07 to 2.25 Å. Those two atoms are 3.33 Å apart.", "point_group": "C1", "atoms_Å": {"Si#1": "0.000 0.000 0.000", "O#2": "-0.872 1.399 -0.576", "O#3": "0.422 0.575 1.680", "O#4": "1.609 0.530 -0.681", "Zr#5": "2.117 -0.522 2.511"}, "largest_force_left_eV/Å": 0.003}, "electrons_in_r²SCAN": {"net_spin_μB": 0, "least_gap_within_one_spin_at_the_k_point_eV": 1.43, "energies_of_other_net_spins_above_it_unrelaxed_eV": {"2 μB": 1.61}}, "top_of_the_host's_phonon_bands_in_r²SCAN": "786 cm⁻¹, from the force constants of a perfect cell of 144 sites. Those lack the long-range field of the longest longitudinal optical waves, which may lie higher, or in a gap. Without that field a gap among the optical bands can also close, and a mode in it then isn't listed.", "local_modes": "In r²SCAN none was found about Si#1, whose motion is shared among the host's own modes, or only weakly localised.", "light_atoms_in_r²SCAN": [{"atom": "Si#1", "neighbours_Å": {"O#2": 1.746, "O#3": 1.825, "O#4": 1.826}, "principal_axes": [{"axis": "-0.41 0.90 -0.14", "force_constant_eV/Å²": 18.8, "own_wavenumber_cm⁻¹": 428, "quartiles_cm⁻¹": [310, 370, 450]}, {"axis": "0.75 0.41 0.52", "force_constant_eV/Å²": 15.4, "own_wavenumber_cm⁻¹": 387, "quartiles_cm⁻¹": [320, 380, 410]}, {"axis": "-0.53 -0.11 0.84", "force_constant_eV/Å²": 12.5, "own_wavenumber_cm⁻¹": 349, "quartiles_cm⁻¹": [270, 330, 390]}]}], "own_wavenumber_of_Si#1_along_its_stiffest_axis": {"by_method_cm⁻¹": {"r²SCAN": 428, "HSE06": 427, "PBEsol": 390, "RPBE": 394, "r²SCAN with harder PAW files at 950 eV": 428}, "methods'_range_as_%_of_their_mean": 9.2}, "bonds_by_method_Å": {"Si#1–O#2": {"r²SCAN": 1.746, "HSE06": 1.749, "PBEsol": 1.775, "RPBE": 1.774, "r²SCAN with harder PAW files at 950 eV": 1.748}}, "host_crystal": {"primitive_cell_Å": ["0.0000 5.0301 0.0000", "0.0000 0.0000 5.0588", "5.2461 0.0000 0.0000"], "supercell_matrices": {"96 sites": [[0, 0, 2], [1, 2, 0], [-2, 0, 1]]}}, "run_times": ["r²SCAN relaxation, force constants and local modes, in VASP, in the small cell (96 atoms): 2,528 s on 16 vCPUs (AMD EPYC).", "HSE06 relaxation and displacements, in VASP, in the small cell (96 atoms): 8,194 s on 32 vCPUs (Intel Xeon).", "PBEsol relaxation and displacements, in VASP, in the small cell (96 atoms): 1,362 s on 16 vCPUs (AMD EPYC).", "RPBE relaxation and displacements, in VASP, in the small cell (96 atoms): 1,682 s on 16 vCPUs (AMD EPYC).", "r²SCAN relaxation and displacements, in VASP, in the small cell, with harder PAW files at 950 eV (96 atoms): 6,782 s on 16 vCPUs (AMD EPYC).", "r²SCAN single point at another spin, in VASP, in the small cell (96 atoms): 348 s on 32 vCPUs (AMD EPYC)."]}